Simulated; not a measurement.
{"property": "cleavage with guests", "host": "TiN", "host_structure": "rock-salt", "plane": "(1 0 0)", "guest": "Cr on Ti sites", "coverage": "2.79 per nm², which is 1 in 4 of the plane's own cells", "series": ["The cleavage of rock-salt TiN on (1 0 0), with guests on Ti sites, 1 in 4 cells", "The cleavage of rock-salt TiN on (1 0 0), with Cr on Ti sites"], "definition": "The guests lie in an ordered sheet at the cut. The work of separation is the energy to part the crystal at a cut, per unit area, and so is the sum of the two new faces' energies. The rigid one moves the two sides apart with no atom relaxed, and the traction is its slope with the opening. The relaxed work's change for each guest is the guest's energy on the new face less that in the crystal, which is the segregation energy in Rice and Wang's theory of embrittlement. A negative one weakens the crystal. The number of guests is fixed, as in a fast fracture, and every cell is neutral. The relaxed work takes them from their lowest form in the crystal to their lowest on a face, and the rigid one parts the crystal as it has relaxed around them. The rigid values are those of one cut. The cut one layer further along, or one that leaves the guests on the other half, can be weaker. Other defects of the same atoms in the crystal, such as an interstitial guest beside a vacancy, weren't searched, and may be lower. The z axis is the plane's normal, so a slab's upper face is (1 0 0).", "method": "r²SCAN in VASP 6.6.1 (a patched build), on 48 sites that are 12.7 Å thick, in a cell of 5.98 × 5.98 Å, with about 12.5 Å of vacuum once they're apart. The learned potential PET-MAD ranked the plane's cuts, of which r²SCAN's lowest was taken, and searched the clean faces for a reconstruction in this cell. It then relaxed the guest from the faces' outermost Ti sites, and from each sort of Ti site in the crystal, in 22 relaxations. r²SCAN relaxed the lowest forms, and every value and structure here is DFT's. In the crystal the plane's lattice and the cell's lean were held, and its height relaxed on the coarser mesh, so the traction at no opening isn't quite zero. The guest started from 10.5 and 3.5 μB, which VASP spreads over all its valence electrons, so that its d shell gets under half. In the guest's relaxations, the host's own atoms were given moments only on a face whose clean form has some. Proposed forms in which a layer peels off were left out, since in a metastable crystal they begin another phase. So were clean faces on which the search's heat or hard shakes had put an atom on another element's site, or sunk one metal below another, which takes diffusion. The slab's middle, with 16 of its atoms, was held as in the crystal. The rest was relaxed on 16 k-points, and the energy is on 49 k-points, with Methfessel–Paxton smearing of 0.2 eV and, where its faces differ, a dipole correction. A relaxation had that only if the slab has a gap and its two vacuum levels differ by over 1 eV. The closed cell has the same points in the plane, and its cut was opened by lengthening its third vector, with fewer points along that as it opens, which can move the curve's tail by up to 3% of the work. All values are from plane waves to 600 eV and the PAW datasets Ti_sv_GW, N_GW_new and Cr_sv_GW. Stresses were corrected for the basis's Pulay stress. Moments, parallel on each face, were tried on any d elements among the atoms that lose bonds, and then also on any C or N that loses about three or more. A magnetic state is given if it's over 4 meV lower, so where moments are just setting in, a traction can be too high by a few per cent of the peak. PBEsol, RPBE and r²SCAN+rVV10 repeated the key energies, and the traction at r²SCAN's peak, as single points on its structures, strained to their own lattices, but for r²SCAN+rVV10, which is on r²SCAN's. The other functionals had the starting moments of r²SCAN's magnetic states, and tried no others. Bader's charges are from critic2. Neighbours are listed out to 2.58 Å, or to 1.22 times the nearest one's distance if that is more, and gaps are those on the k-mesh. There is no spin–orbit coupling, zero-point motion or temperature.", "known_errors": "Values of this sort haven't been checked against measurements. In a few tests, a finer k-mesh, a thicker slab or single points in a second code, our DFT code, moved a guest's change in the relaxed work by about 0.01 eV, or under 1% of its cell's work. A harder search of 9 random cases moved none by over 0.01 eV. Those forms are included, but a face, or a guest on a site, may have a lower one too. The changes in the rigid work and the traction depend far more on the guest's form, and on how it lies to the cut: with N in AlN, two equally low forms give the first as 0.0 and −1.0 eV. ", "change_in_the_relaxed_work_eV_per_guest": {"r2SCAN": -0.16, "PBEsol": 0.05, "RPBE": -0.09, "r2SCAN+rVV10": -0.16}, "agreement_on_that_change": "The methods disagree on the sign. They span 0.21 eV, or 183% of their mean size.", "change_in_the_relaxed_work_percent": {"r2SCAN": -2.4, "PBEsol": 0.8, "RPBE": -2.0, "r2SCAN+rVV10": -2.0}, "change_in_the_rigid_work_eV_per_guest": {"r2SCAN": -0.39, "PBEsol": -0.3, "RPBE": -0.39, "r2SCAN+rVV10": -0.38}, "change_in_the_peak_traction_percent": {"r2SCAN": -1.0, "PBEsol": -0.2, "RPBE": -1.7, "r2SCAN+rVV10": -0.9}, "agreement_on_the_traction's_change": "A method is within 1.5 percentage points of zero, so the sign is unsure. The methods span 1.5 percentage points, or 158% of their mean size.", "relaxed_work_of_separation_J_per_m2": {"with_guests": {"r2SCAN": 2.89, "PBEsol": 3.0, "RPBE": 2.0, "r2SCAN+rVV10": 3.51}, "clean": {"r2SCAN": 2.96, "PBEsol": 2.98, "RPBE": 2.04, "r2SCAN+rVV10": 3.58}}, "peak_traction_GPa": {"with_guests": {"r2SCAN": 31.7, "PBEsol": 33.5, "RPBE": 26.5, "r2SCAN+rVV10": 33.7}, "clean": {"r2SCAN": 32.0, "PBEsol": 33.5, "RPBE": 26.9, "r2SCAN+rVV10": 34.0}}, "cut": {"bonds_broken_in_the_cell": "8 Ti–N of 2.12 Å", "outermost_atoms": "4 Ti + 4 N on both faces", "gap_between_its_atomic_planes_ang": 2.12}, "perfect_crystal_r2SCAN": {"space_group": "Fm-3m (225)", "conventional_cell_to_which_the_indices_refer": {"a_ang": 4.231}, "atoms": [{"element": "Ti", "neighbours_ang": "6 N at 2.116", "bader_charge_e": 1.83}, {"element": "N", "neighbours_ang": "6 Ti at 2.116", "bader_charge_e": -1.83}]}, "guest_in_the_crystal_r2SCAN": {"distance_from_the_cut's_middle_ang": 1.06, "neighbours_ang": "6 N at 2.089", "bader_charge_e": 1.56, "moment_muB": 2.33, "expansion_along_the_normal_on_the_coarser_mesh_ang": 0.01, "that_on_the_finer_mesh_estimated_from_its_remaining_stress_ang": -0.02, "starts_on_the_coarser_mesh": [{"start": "one of the search's, from 10.5 μB on the guest", "ended": "as the one given"}, {"start": "one of the search's, from 3.5 μB on the guest", "energy_eV": 0.0}], "structure": {"cell_ang": [[5.984, 0.0, 0.0], [0.0, 5.984, 0.0], [0.0, 0.0, 12.707]], "atoms_ang": ["Ti 2.979 2.979 1.062", "N -1.496 1.496 1.053", "Ti 4.488 4.488 3.198", "N -0.002 2.994 3.177", "Ti 5.982 5.982 5.294", "N 1.496 4.488 5.294", "Ti 7.480 7.480 7.440", "N 2.994 5.982 7.412", "Ti 8.963 8.963 9.527", "N 4.488 7.480 9.536", "N 5.965 8.995 11.648", "Ti 2.979 5.998 1.062", "N -1.496 4.488 1.032", "Ti 4.488 7.480 3.166", "N -0.002 5.982 3.177", "Ti 5.982 8.978 5.294", "N 1.496 7.480 5.294", "Ti 7.480 10.472 7.423", "N 2.994 8.978 7.412", "Ti 8.963 11.982 9.527", "N 4.488 10.472 9.557", "Ti 10.472 13.464 11.648", "N 5.965 11.949 11.648", "Ti 5.998 2.979 1.062", "N 1.496 1.496 1.039", "Ti 7.480 4.488 3.166", "N 2.994 2.994 3.177", "Ti 8.978 5.982 5.294", "N 4.488 4.488 5.294", "Ti 10.472 7.480 7.423", "N 5.982 5.982 7.412", "Ti 11.982 8.963 9.527", "N 7.480 7.480 9.550", "Ti 13.464 10.472 11.648", "N 8.995 8.995 11.648", "Ti 5.998 5.998 1.062", "N 1.496 4.488 1.053", "Ti 7.480 7.480 3.149", "N 2.994 5.982 3.177", "Ti 8.978 8.978 5.294", "N 4.488 7.480 5.294", "Ti 10.472 10.472 7.391", "N 5.982 8.978 7.412", "Ti 11.982 11.982 9.527", "N 7.480 10.472 9.536", "Ti 13.464 13.464 11.648", "N 8.995 11.949 11.648", "Cr 10.472 10.472 11.648"]}}, "guest_on_a_face_r2SCAN": {"face": "upper", "height_over_the_host's_outermost_atom_ang": 0.03, "neighbours_ang": "4 N at 2.143, 1 N at 2.198", "bader_charge_e": 1.33, "moment_muB": 2.98, "work_function_eV": {"upper_face": 3.19, "lower_face": 2.75}, "moment_muB_per_cell": 3.06, "starts_on_the_coarser_mesh": [{"start": "one of the search's, from 10.5 μB on the guest", "ended": "as the one given"}, {"start": "one of the search's, from 3.5 μB on the guest", "energy_eV": 0.0}], "structure": {"cell_ang": [[5.984, 0.0, 0.0], [0.0, 5.984, 0.0], [0.0, 0.0, 23.1]], "atoms_ang": ["Ti 2.992 2.990 6.369", "N -1.495 1.495 6.194", "Ti 4.489 4.488 8.394", "N 0.001 2.992 8.357", "Ti 5.985 5.984 10.481", "N 1.497 4.488 10.481", "Ti 7.481 7.480 12.597", "N 2.993 5.984 12.597", "Ti 9.005 9.004 14.697", "N 4.489 7.480 14.732", "N 6.004 8.957 16.864", "Ti 2.992 5.985 6.369", "N -1.495 4.488 6.214", "Ti 4.489 7.480 8.366", "N 0.001 5.983 8.357", "Ti 5.985 8.976 10.481", "N 1.497 7.480 10.481", "Ti 7.481 10.472 12.597", "N 2.993 8.976 12.597", "Ti 9.005 11.939 14.697", "N 4.489 10.472 14.695", "Ti 10.473 13.464 16.713", "N 6.004 11.987 16.864", "Ti 5.986 2.990 6.369", "N 1.497 1.495 6.209", "Ti 7.481 4.488 8.366", "N 2.993 2.992 8.357", "Ti 8.977 5.984 10.481", "N 4.489 4.488 10.481", "Ti 10.473 7.480 12.597", "N 5.985 5.984 12.597", "Ti 11.941 9.004 14.697", "N 7.481 7.480 14.744", "Ti 13.465 10.472 16.713", "N 8.958 8.957 16.864", "Ti 5.986 5.985 6.369", "N 1.497 4.488 6.194", "Ti 7.481 7.480 8.391", "N 2.993 5.983 8.357", "Ti 8.977 8.976 10.481", "N 4.489 7.480 10.481", "Ti 10.473 10.472 12.597", "N 5.985 8.976 12.597", "Ti 11.941 11.939 14.697", "N 7.481 10.472 14.732", "Ti 13.465 13.464 16.710", "N 8.958 11.987 16.864", "Cr 10.473 10.472 16.893"]}}, "clean_slab_r2SCAN": {"work_function_eV": 2.76, "largest_move_from_the_crystal's_sites_ang": 0.13}, "rigid_opening_with_guests_r2SCAN": {"columns": ["opening_ang", "energy_J_per_m2", "traction_GPa", "largest_moment_muB"], "rows": ["0 | 0.0 | 0.62 | 2.33", "0.25 | 0.475 | 29.6 | 2.38", "0.37 | 0.847 | 31.7 | 2.4", "0.45 | 1.102 | 31.3 | 2.43", "0.65 | 1.686 | 26.1 | 2.59", "0.9 | 2.243 | 17.9 | 2.74", "1.4 | 2.859 | 7.62 | 2.8", "2.2 | 3.217 | 2.45 | 2.8", "apart | 3.469 | – | 2.84"]}, "rigid_opening_clean_r2SCAN": {"columns": ["opening_ang", "energy_J_per_m2", "traction_GPa"], "rows": ["0 | 0.0 | -0.44", "0.25 | 0.461 | 29.4", "0.38 | 0.867 | 32.0", "0.45 | 1.091 | 31.7", "0.65 | 1.693 | 27.5", "0.9 | 2.293 | 19.7", "1.4 | 2.967 | 8.1", "2.2 | 3.341 | 2.48", "apart | 3.642 | –"]}, "run_times": ["r²SCAN relaxation of the crystal, in VASP (2 atoms): 165 s on 16 vCPUs (AMD EPYC).", "a search of cuts and their faces on the learned potential PET-MAD (12 atoms): 107 s on 16 vCPUs (AMD EPYC).", "r²SCAN relaxation of a slab, in VASP (12 atoms): 545 s on 16 vCPUs (AMD EPYC).", "r²SCAN trial of moments, in VASP (12 atoms): 229 s on 16 vCPUs (AMD EPYC).", "r²SCAN relaxation of a slab, from a shake, in VASP (12 atoms): 554 s on 16 vCPUs (AMD EPYC).", "a search of faces in a wider cell on the learned potential PET-MAD (48 atoms): 321 s on 16 vCPUs (Intel Xeon).", "r²SCAN relaxation of a slab, in VASP, 4 runs (48 atoms): 872 to 7,336 s each on 32 vCPUs (AMD EPYC, Intel Xeon).", "r²SCAN trial of moments, in VASP (48 atoms): 2,913 s on 32 vCPUs (Intel Xeon).", "r²SCAN relaxation of a slab, from a shake, in VASP (48 atoms): 5,704 s on 32 vCPUs (AMD EPYC).", "a search of a guest's sites on the learned potential PET-MAD (48 atoms): 82 s on 16 vCPUs (AMD EPYC).", "r²SCAN single point of the closed cell, in VASP, 3 runs (48 atoms): 550 to 2,339 s each on 32 vCPUs (AMD EPYC, Intel Xeon).", "r²SCAN single point of a slab, in VASP, 4 runs (48 atoms): 1,246 to 6,888 s each on 32 vCPUs (AMD EPYC, Intel Xeon).", "r²SCAN single point of a partly opened cut, in VASP, 14 runs (48 atoms): 1,001 to 3,876 s each on 32 vCPUs (AMD EPYC, Intel Xeon).", "PBEsol relaxation of the crystal, in VASP (2 atoms): 27 s on 16 vCPUs (AMD EPYC).", "PBEsol single point of the closed cell, in VASP, 2 runs (48 atoms): 704 to 1,955 s each on 32 vCPUs (AMD EPYC).", "PBEsol single point of a slab, in VASP, 4 runs (48 atoms): 696 to 3,079 s each on 32 vCPUs (AMD EPYC, Intel Xeon).", "PBEsol single point of a partly opened cut, in VASP, 2 runs (48 atoms): 617 to 2,264 s each on 32 vCPUs (AMD EPYC, Intel Xeon).", "RPBE relaxation of the crystal, in VASP (2 atoms): 20 s on 16 vCPUs (AMD EPYC).", "RPBE single point of the closed cell, in VASP, 2 runs (48 atoms): 833 to 1,627 s each on 32 vCPUs (AMD EPYC).", "RPBE single point of a slab, in VASP, 4 runs (48 atoms): 942 to 2,664 s each on 32 vCPUs (AMD EPYC, Intel Xeon).", "RPBE single point of a partly opened cut, in VASP, 2 runs (48 atoms): 990 to 2,272 s each on 32 vCPUs (AMD EPYC).", "r²SCAN+rVV10 single point of the closed cell, in VASP, 2 runs (48 atoms): 923 to 2,201 s each on 32 vCPUs (AMD EPYC, Intel Xeon).", "r²SCAN+rVV10 single point of a slab, in VASP, 4 runs (48 atoms): 1,050 to 3,666 s each on 32 vCPUs (AMD EPYC).", "r²SCAN+rVV10 single point of a partly opened cut, in VASP, 2 runs (48 atoms): 1,867 to 2,439 s each on 32 vCPUs (AMD EPYC).", "r²SCAN relaxation of the crystal with its guest, in VASP, 3 runs (48 atoms): 3,546 to 4,874 s each on 32 vCPUs (Intel Xeon)."]}